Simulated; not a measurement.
{"series": "Adsorption of F2 on rutile TiO₂(110)", "what_changes": "how the surface is ended", "about": "These values are gathered from the members' own records, and the series may have further members that aren't given here. A pair of members is compared in the methods that have both. The methods disagree on it if two put it in opposite orders, each by more than any stated margin, and it's otherwise too close to tell if one is within that margin. Signs are counted likewise. A percentage is null where the mean size is within the margin. Agreement between methods doesn't show that they're right.", "quantities": [{"quantity": "adsorption energy, in eV", "methods_and_checks": ["Plane-wave PAW DFT, with one adsorbate in a periodic slab's cell. A learned potential proposed the poses, r²SCAN+rVV10 relaxed the best, and the other functionals took its lowest structure, which they relaxed again on metals and left as it was elsewhere, so another form may be lower in them. Each value is for the lowest structure found in which the adsorbate stays whole, counted from the clean slab and the free adsorbate, and is negative for binding. A member that reacted in every start, or in effect in its lowest structure, is missing. Reactions weren't searched for and no barrier was calculated, so a member with no remark on a lower product may be only metastable too. Members can also differ in their cell, as each one's coverage shows, and unlike surfaces in their slab's thickness and in how fully they're ended."], "members": [{"member": "bare rutile TiO₂(110)", "note": "0.9 per nm²; F bonded to the surface's Ti at 2.31 Å; the search also met a lower product of a reaction, at -3.05 eV in r²SCAN+rVV10; its class is unchecked against measurements", "r²SCAN+rVV10": -0.33, "rev-vdW-DF2": -0.28, "RPBE-D3": -0.13, "HSE06-D3": -0.05, "ωB97M-V": -0.1}, {"member": "chlorinated rutile TiO₂(110), with 2.6 terminal Cl and 2.6 bridging Cl per nm²", "note": "0.9 per nm²; F bonded to the surface's Ti at 2.42 Å; the search also met a lower product of a reaction, at -5.35 eV in r²SCAN+rVV10; its class is unchecked against measurements", "r²SCAN+rVV10": -0.33, "rev-vdW-DF2": -0.27, "RPBE-D3": -0.1, "HSE06-D3": -0.06, "ωB97M-V": -0.13}, {"member": "fluorinated rutile TiO₂(110), with 5.2 terminal F and 5.2 bridging F per nm²", "note": "0.9 per nm²; no bond to the surface; counted from a metastable form of the clean slab; the search also met a lower product of a reaction, at -1.39 eV in r²SCAN+rVV10; its class is unchecked against measurements", "r²SCAN+rVV10": -0.16, "rev-vdW-DF2": -0.09, "RPBE-D3": -0.06, "HSE06-D3": -0.08, "ωB97M-V": -0.12}], "agreement": {"margin": 0.05, "all methods": {"on_each_member's_sign": {"agree": 2, "disagree": 0, "too_close_to_tell": 1}, "on_each_pair's_order": {"agree": 0, "disagree": 0, "too_close_to_tell": 3}}, "rev-vdW-DF2 against r²SCAN+rVV10": {"on_each_member's_sign": {"agree": 3, "disagree": 0}, "on_each_pair's_order": {"agree": 2, "disagree": 0, "too_close_to_tell": 1}, "mean_difference": 0.06, "mean_absolute_difference_as_percent_of_the_mean_size": 22.0, "mean_absolute_difference_in_changes_between_members_as_percent_of_their_mean_size": 11.8}, "RPBE-D3 against r²SCAN+rVV10": {"on_each_member's_sign": {"agree": 3, "disagree": 0}, "on_each_pair's_order": {"agree": 1, "disagree": 0, "too_close_to_tell": 2}, "mean_difference": 0.177, "mean_absolute_difference_as_percent_of_the_mean_size": 64.6, "mean_absolute_difference_in_changes_between_members_as_percent_of_their_mean_size": 76.5}, "HSE06-D3 against r²SCAN+rVV10": {"on_each_member's_sign": {"agree": 2, "disagree": 0, "too_close_to_tell": 1}, "on_each_pair's_order": {"agree": 0, "disagree": 0, "too_close_to_tell": 3}, "mean_difference": 0.21, "mean_absolute_difference_as_percent_of_the_mean_size": 76.8, "mean_absolute_difference_in_changes_between_members_as_percent_of_their_mean_size": 117.6}, "ωB97M-V against r²SCAN+rVV10": {"on_each_member's_sign": {"agree": 3, "disagree": 0}, "on_each_pair's_order": {"agree": 0, "disagree": 0, "too_close_to_tell": 3}, "mean_difference": 0.157, "mean_absolute_difference_as_percent_of_the_mean_size": 57.3, "mean_absolute_difference_in_changes_between_members_as_percent_of_their_mean_size": 111.8}}}]}